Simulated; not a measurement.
{"property": "local vibrational modes of a defect", "host": "zinc-blende InP", "formula": "InP", "defect": "Li on a site of In", "symbol": "Li_In", "charge": "-2", "space_group_of_the_host": "F-43m", "series": ["Local modes of an atom on a site of In in zinc-blende InP", "Local modes of Li_In in zinc-blende InP, by charge", "Local modes of Li_In(-2) across hosts"], "method": "Every value is calculated by DFT, and not measured, in the plane-wave PAW program VASP 6.6.1, and is in the meta-GGA r²SCAN unless it's under another method's name. The cell has 64 sites, on the lattice of r²SCAN in our DFT code, with a shifted 2×2×2 k-mesh, a cutoff of 500 eV and the PAW files In_d, Li_sv_GW and P_GW. Its charge has a uniform background, and its forces no correction for that. Each run began with a rough one in PBEsol, from neutral atoms, whose mismatch in charge can set off a BRMIX warning there. The form and spin that it starts from were the lowest at this charge in HSE06, in a search of many sites, shapes and spins in our DFT code, in which this charge is stable for some Fermi levels. That leaves out states whose carrier spreads into the host's bands. Such a search misses a lower form in about 4% of cases. r²SCAN relaxed that start, and moved the light atom (Li#1) by ±0.02 Å along three axes. The other force constants began as the perfect supercell's in r²SCAN, with guessed springs for new bonds. Those that a local mode needs were then calculated, by further moves along it, until at least 95% of it lay along calculated moves. That analysis is by our own code. To compare methods, r²SCAN, the screened hybrid HSE06 and the GGAs PBEsol and RPBE were each set to relax the defect in a cell of 64 sites with one k-point, and to move it there along the highest of those modes, up to three (only the highest of a degenerate set), allowing for a small change in their shape. All keep that one lattice. Each method's own would change its values. There is no dispersion term, spin–orbit coupling, temperature or zero-point expansion of the lattice.", "lab_check": "For modes of heavier atoms, r²SCAN passed a check against 45 measured lines in semiconductors, with none in an oxide. It found no mode for one. Its harmonic values of the rest were 2.0% off on average and 9% at worst, and its changes between defects in one host were 8% off, with the right sign in 269 of the 270 that were over 3%. HSE06 was about 2% off, and PBEsol and RPBE 3 to 4% too low. Over both H and heavier atoms, 45 isotope shifts were 4.6% off. Most of the measured lines were read in abstracts, reviews and tables, and no mode in a gap of the host's bands was among them.", "known_error": "No larger cell was tried in this host. In silicon, a cell of this size with this k-mesh mostly gave wavenumbers up to 3% lower than one of 216 sites, and another structure for H beside Pt or Ag. Harder PAW files at 950 eV changed 115 defects' modes by 0.5% on average and 7% at most. Moving every atom changed three defects' by at most 0.2%. A mode near a band's edge can count as local in one cell and not in another, and one can be missed if it's weakly localised, above all in a gap, or if it lies mostly on a displaced neighbour. Under 1,000 cm⁻¹ HSE06's values, which come from its forces, are now and then rough. ", "definitions": "A local mode here lies outside the perfect crystal's phonon bands (over 1% above their top, or in a gap and 2.5% clear of them), and has at least 30% of its kinetic energy on the light atoms and their neighbours. The defect's other atoms may have modes of their own, which are given apart, and only where they were calculated and lie over 2% above the bands. The point group is that of the atoms within about 3 Å of the defect, to 0.05 Å. Modes that it makes degenerate are given as one, at their mean, since the cell's shape and its k-points can split them, and can lower the point group too. Wavenumbers are harmonic unless they're called anharmonic, and are for each element's commonest isotope. Whether a mode shows in infrared absorption or Raman scattering isn't calculated. A light atom's force constants and own wavenumbers are with every other atom held, along its three principal axes, and aren't lines of a spectrum. Its quartiles are those of the wavenumbers among which its kinetic energy along that axis is shared once all atoms move. Inside the host's bands these are rough, since they rest mostly on the perfect crystal's force constants, and are no sharp lines. A small v is a vacancy.", "structure_in_r²SCAN": {"shape": "One Li lies on a 4-fold site of In, with 4 P at 2.45 to 2.46 Å.", "point_group": "Td", "atoms_Å": {"Li#1": "0.000 0.000 0.000", "P#2": "1.413 -1.415 -1.420", "P#3": "-1.419 -1.415 1.413", "P#4": "1.414 1.421 1.413", "P#5": "-1.417 1.419 -1.417", "In#6": "2.908 -2.911 -0.057", "In#7": "0.049 -2.910 -2.916", "In#8": "2.907 -0.049 -2.914"}, "largest_force_left_eV/Å": 0.007}, "electrons_in_r²SCAN": {"net_spin_μB": 0, "least_gap_within_one_spin_at_the_k_point_eV": 1.99, "energies_of_other_net_spins_above_it_unrelaxed_with_64_sites_and_one_k_point_eV": {"2 μB": 1.95}}, "top_of_the_host's_phonon_bands_in_r²SCAN": "341 cm⁻¹, from the force constants of a perfect cell of 216 sites. Those lack the long-range field of the longest longitudinal optical waves, which may lie higher, or in a gap. Without that field a gap among the optical bands can also close, and a mode in it then isn't listed.", "local_modes": [{"r²SCAN_wavenumber_cm⁻¹": 413, "degeneracy": 3, "split_in_this_cell_into_cm⁻¹": [414, 414, 412], "lies": "21% above the host's phonon bands", "shares_of_its_kinetic_energy": {"Li#1": 0.78, "P#4": 0.05, "P#2": 0.05, "P#3": 0.05, "P#5": 0.05}, "isotopes_in_r²SCAN": [{"change": "⁶Li in place of ⁷Li at Li#1", "wavenumber_cm⁻¹": 440, "shift_cm⁻¹": 26.4}], "by_method_with_64_sites_and_one_k_point_cm⁻¹": {"r²SCAN": 422, "HSE06": 417, "PBEsol": 416, "RPBE": 438}, "methods'_range_as_%_of_their_mean": 5.2}, {"r²SCAN_wavenumber_cm⁻¹": 266, "degeneracy": 1, "lies": "in the gap between the host's phonon bands, from 179 to 295 cm⁻¹", "motion": "It's mostly a motion of other atoms, with under a tenth of its kinetic energy on Li#1.", "shares_of_its_kinetic_energy": {"P#5": 0.2, "P#2": 0.19, "P#3": 0.19, "P#4": 0.18}, "moves_for_a_longest_of_1": {"P#2": "0.54 -0.59 -0.57", "P#3": "-0.54 -0.57 0.56", "P#4": "0.56 0.55 0.54", "P#5": "-0.57 0.57 -0.59", "In#6": "-0.06 0.07 -0.04", "In#7": "0.04 0.08 0.07", "In#8": "-0.06 -0.03 0.06"}, "changes_of_bonds_with_those_moves": {"Li#1–P#3": 0.98, "Li#1–P#2": 0.97, "Li#1–P#4": 0.95, "Li#1–P#5": 0.99}, "by_method_with_64_sites_and_one_k_point_cm⁻¹": {"r²SCAN": 264, "HSE06": 266, "PBEsol": 257, "RPBE": 272}, "methods'_range_as_%_of_their_mean": 5.4}, {"r²SCAN_wavenumber_cm⁻¹": 228, "degeneracy": 3, "split_in_this_cell_into_cm⁻¹": [229, 228, 227], "lies": "in the gap between the host's phonon bands, from 179 to 295 cm⁻¹", "shares_of_its_kinetic_energy": {"Li#1": 0.14, "P#4": 0.12, "P#3": 0.12, "P#2": 0.12, "P#5": 0.12, "In#8": 0.03, "In#6": 0.03, "In#7": 0.03}, "isotopes_in_r²SCAN": [{"change": "⁶Li in place of ⁷Li at Li#1", "wavenumber_cm⁻¹": 230, "shift_cm⁻¹": 2.2}], "by_method_with_64_sites_and_one_k_point_cm⁻¹": {"r²SCAN": 231, "HSE06": 235, "PBEsol": 222, "RPBE": 224}, "methods'_range_as_%_of_their_mean": 5.8}], "light_atoms_in_r²SCAN": [{"atom": "Li#1", "neighbours_Å": {"P#3": 2.452, "P#2": 2.452, "P#4": 2.453, "P#5": 2.456}, "principal_axes": [{"axis": "0.61 0.79 -0.10", "force_constant_eV/Å²": 3.73, "own_wavenumber_cm⁻¹": 380, "quartiles_cm⁻¹": [410, 410, 410]}, {"axis": "-0.44 0.44 0.78", "force_constant_eV/Å²": 3.72, "own_wavenumber_cm⁻¹": 380, "quartiles_cm⁻¹": [410, 410, 410]}, {"axis": "-0.66 0.43 -0.62", "force_constant_eV/Å²": 3.67, "own_wavenumber_cm⁻¹": 377, "quartiles_cm⁻¹": [410, 410, 410]}]}], "bonds_by_method_with_64_sites_and_one_k_point_Å": {"mean from Li#1 to P#3, P#2, P#4 and P#5": {"r²SCAN": 2.453, "HSE06": 2.454, "PBEsol": 2.442, "RPBE": 2.413}}, "host_crystal": {"primitive_cell_Å": ["2.9534 -2.9534 0.0000", "-2.9534 0.0000 -2.9533", "2.9534 2.9534 0.0000"], "supercell_matrices": {"64 sites": [[-2, -4, -2], [-2, 0, 2], [-2, 0, -2]]}}, "run_times": ["r²SCAN relaxation, force constants and local modes, in VASP, in the small cell, on a 2×2×2 k-mesh (64 atoms): 22,790 s on 32 vCPUs (AMD EPYC).", "r²SCAN relaxation and displacements, in VASP, in the small cell (64 atoms): 1,516 s on 16 vCPUs (Intel Xeon).", "HSE06 relaxation and displacements, in VASP, in the small cell (64 atoms): 7,174 s on 32 vCPUs (AMD EPYC).", "PBEsol relaxation and displacements, in VASP, in the small cell (64 atoms): 440 s on 16 vCPUs (Intel Xeon).", "RPBE relaxation and displacements, in VASP, in the small cell (64 atoms): 449 s on 16 vCPUs (Intel Xeon).", "r²SCAN single point at another spin, in VASP, in the small cell (64 atoms): 292 s on 16 vCPUs (AMD EPYC)."]}